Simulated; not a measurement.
{"title": "Native point defects in YSi", "crystal": {"formula": "YSi", "structure": "CrB type", "space group": "Cmcm (63)", "r²SCAN conventional cell's edges in Å, and its angles": [4.285, 10.562, 3.841, 90.0, 90.0, 90.0]}, "method": "Plane-wave PAW DFT in our DFT code, in a periodic cell of 96 sites, at the perfect crystal's lattice at 0 K, with no spin–orbit coupling or zero-point energy. The learned potential PET-MAD proposed the starting structures, and gives none of the values. Structures and vibrations are r²SCAN's, without spin, with 0.25 eV of Gaussian smearing and k-points about 0.23 Å⁻¹ apart. Energies are single points on an interpolated mesh that is three times as fine, extrapolated from 0.15 eV of smearing to none, each with a search for lower electronic and magnetic states at 0.40 Å⁻¹. PBEsol and RPBE take those structures, scaled to their own volumes of the crystal. The smooth cutoff's middle is 360 eV in r²SCAN and 360 eV in the others. Each energy is corrected to zero pressure, by r²SCAN's stress and bulk modulus. The vibrations of 1 higher form were run separately, in 5 minutes on an H100, and aren't among its listed runs.", "lab_check": "This method missed its lab check. The main method differed from the measured values of 12 energies of vacancies' formation and migration by 12% on average; 5 elements' activation energies of self-diffusion by 3% on average; 5 elements' diffusion coefficients at high temperatures by a factor of 6.9 on average (all too low); 7 tracers' activation energies in compounds by 27% on average (5 too high); and 4 tracers' diffusion coefficients in compounds by a factor of 110 on average (all too low). Those are in Al, Co, Cu, Mo, MoSi2, Ni2Si, Ni3Al, NiAl, TiAl and W, and we found no firm value for Ru, Rh or Ir. Only the compounds' tracers were outside our limits. Compounds were taken as exactly stoichiometric, though a slight excess of one element can move their energies by more than these misses.", "our_tests": "In r²SCAN, in five or six crystals of high symmetry, cells of over twice the size moved 24 single defects' formation energies by 2% on average (0.13 eV at most), and 10 vacancies' barriers by 2% (0.08 eV). One of those cells' 9 searches for an interstitial missed its lowest form, by 0.2 eV. Denser k-points moved such energies by under 1% on average, and prefactors by up to threefold. A second search, on another potential, repeated 20 of 20 defects' barriers, and VASP's single points differed on 13 by under 1% on average (0.04 eV at most). A search can still miss a lower form or route. ", "about": "Defects are dilute and in equilibrium, which a real film may be far from at 400 °C or less. All methods take their entropies from r²SCAN's classical harmonic vibrations, with any under 1.0 THz raised to that, and with an even thermal expansion to first order. Electrons' and spins' entropies are left out. A compound's formation energies are effective ones: the slope of the Arrhenius plot of a defect's number at 300 °C, at a fixed composition, which is about zero for the defect that holds an excess. An excess of either element is held in solution, though a real crystal may shed it as another phase. Lengths are in Å, volumes in Å³, charges in e and moments in μB. Bader charges are rough, and are left out where the program found their basins unstable.", "search": "Each unlike site's vacancy or antisite was shaken, and an extra atom was tried in the holes and as dumbbells. DFT relaxed the lowest few of each. A compound's vacancy may fall lower by taking in an atom of the other element, which isn't sought here.", "supercell": [[-8.57, -10.5623, 0.0], [8.57, -10.5623, 0.0], [-8.57, 0.0, 11.5222]], "perfect crystal, in r²SCAN": {"Si": {"mean Bader charge": -1.51, "mean Bader volume": 26.7}, "Y": {"mean Bader charge": 1.51, "mean Bader volume": 16.8}}, "sets of far-apart defects that keep the composition, eV": {"the vacancies of one formula unit": {"r²SCAN": 4.16, "PBEsol": 4.56, "RPBE": 3.85}, "one antisite of each kind": {"r²SCAN": 7.46, "PBEsol": 7.21, "RPBE": 6.96}, "Y's vacancy and interstitial": {"r²SCAN": 8.64, "PBEsol": 8.43, "RPBE": 8.34}, "Si's vacancy and interstitial": {"r²SCAN": 5.26, "PBEsol": 5.16, "RPBE": 4.86}}, "defects": [{"defect": "Si vacancy", "stoichiometric": {"effective formation energy, eV": {"r²SCAN": 2.08, "PBEsol": 2.29, "RPBE": 1.92}, "log10 of its share of the sites at 400 °C": {"r²SCAN": -14.9, "PBEsol": -16.4, "RPBE": -13.8}}, "0.2 at.% more Si": {"effective formation energy, eV": {"r²SCAN": 3.45, "PBEsol": 3.55, "RPBE": 3.18}, "log10 of its share of the sites at 400 °C": {"r²SCAN": -22.9, "PBEsol": -23.7, "RPBE": -20.9}}, "0.2 at.% more Y": {"effective formation energy, eV": {"r²SCAN": 0.0, "PBEsol": 0.0, "RPBE": 0.0}, "log10 of its share of the sites at 400 °C": {"r²SCAN": -2.4, "PBEsol": -2.4, "RPBE": -2.4}}, "r²SCAN relaxation volume": 0.1, "in r²SCAN": {"parts": [{"part": "Si vacancy", "neighbours": {"Si": "2 at 2.54", "Y": "4 at 2.95, 1 at 3.06, 2 at 3.07"}, "neighbours in the perfect cell": {"Si": "2 at 2.50", "Y": "4 at 2.96, 1 at 3.00, 2 at 3.13"}, "neighbours' mean Bader charges": {"Si": -1.86, "Y": 1.45}}]}, "structure": {"elements, in order": "Si47Y48", "positions": [[-10.7125, -11.3513, 8.5784], [-6.4411, -9.7658, 6.7268], [-6.4275, -11.3629, 4.8012], [-6.4954, -9.7624, 10.5622], [-6.4523, -11.36, 8.6466], [-4.2843, -4.4939, 6.7158], [-4.2857, -6.0801, 4.7999], [-4.2844, -4.4769, 10.562], [-4.2865, -6.0787, 8.6438], [-4.2897, -15.0451, 6.7253], [-4.2858, -16.6424, 4.8021], [-4.2887, -15.0371, 10.5618], [-4.2845, -16.6355, 8.6407], [-2.1425, -9.7865, 2.9211], [-2.1427, -11.3518, 1.0229], [-2.1426, -9.768, 6.7453], [-2.1426, -11.3607, 4.858], [-2.1425, -9.7689, 10.5623], [-2.1425, -11.3524, 8.6567], [0.0052, -4.4828, 2.8772], [0.0001, -6.0731, 0.9612], [-8.571, -15.0565, 6.7161], [0.001, -6.0802, 4.8003], [-8.571, -15.0396, 10.562], [-8.569, -16.6413, 8.6439], [-6.4137, -9.7662, 2.875], [-6.4022, -11.3601, 0.9553], [-0.0009, -15.0562, 2.8859], [0.0011, -16.6411, 0.9582], [-8.5648, -4.4824, 6.7247], [0.0011, -16.6423, 4.8018], [-8.5653, -4.4743, 10.5619], [-8.5698, -6.0728, 8.6403], [2.1286, -9.7658, 2.8747], [2.1176, -11.36, 0.9553], [2.156, -9.7662, 6.7264], [2.1424, -11.3629, 4.8005], [-14.93, -9.7627, 10.5617], [-6.4026, -0.7978, 8.6461], [-4.2844, -15.0561, 2.8863], [-4.2866, -16.6408, 0.9583], [-4.2896, -4.4831, 2.8765], [-4.2843, -6.0736, 0.9607], [-2.1423, -20.3304, 2.8567], [6.4276, -11.3527, 0.9453], [-10.7126, -9.7861, 6.6801], [-10.7123, -11.361, 4.7438], [-10.7121, -6.7023, 10.5616], [-10.7128, -14.3536, 8.6418], [-6.4298, -6.7695, 6.7274], [-6.4275, -14.3618, 4.8015], [-6.4403, -6.7695, 10.562], [-6.4377, -14.3565, 8.6418], [-4.2671, -1.4907, 6.7019], [-4.2881, -9.0799, 4.8127], [-12.7926, -12.0279, 10.5615], [-4.3017, -9.0808, 8.6546], [-4.295, -12.0446, 6.7407], [-4.2882, -19.6423, 4.7888], [-4.2992, -12.0438, 10.5623], [-12.8144, -9.0793, 8.6024], [-2.1422, -6.7727, 2.8685], [-2.1428, -14.3537, 0.9599], [-2.1427, -6.768, 6.7273], [-2.1425, -14.3707, 4.8289], [-10.7128, -17.3293, 10.5623], [-2.1421, -14.3555, 8.6428], [-8.5598, -12.0448, 2.8616], [-0.0416, -9.0792, 0.9987], [-8.5877, -12.0531, 6.7025], [0.0029, -9.08, 4.8123], [-8.6325, -12.028, 10.562], [0.0167, -9.0809, 8.6544], [-6.4248, -6.7694, 2.874], [2.1527, -3.7939, 0.9603], [-0.018, -12.053, 2.8992], [0.017, -19.6432, 0.9476], [0.01, -12.0444, 6.7402], [-8.5667, -9.0798, 4.789], [-8.5557, -1.4813, 10.5621], [-8.611, -9.0793, 8.6029], [2.1401, -6.7694, 2.8744], [2.1324, -14.3566, 0.96], [-6.425, -17.3319, 6.7278], [-6.4273, -3.7993, 4.8005], [-6.4149, -17.3321, 10.562], [-6.4171, -3.7937, 8.6414], [-4.2671, -12.0532, 2.8998], [4.2684, -9.0806, 0.9477], [4.275, -12.0448, 2.8612], [-4.244, -9.0793, 0.9987], [-2.1427, -17.3301, 2.8748], [-2.142, -3.7935, 0.9588], [-2.1422, -17.3348, 6.7332], [-2.1426, -3.8087, 4.7731]]}}, {"defect": "Y vacancy", "stoichiometric": {"effective formation energy, eV": {"r²SCAN": 2.08, "PBEsol": 2.26, "RPBE": 1.92}, "log10 of its share of the sites at 400 °C": {"r²SCAN": -14.9, "PBEsol": -16.5, "RPBE": -13.8}}, "0.2 at.% more Si": {"effective formation energy, eV": {"r²SCAN": 0.71, "PBEsol": 1.0, "RPBE": 0.67}, "log10 of its share of the sites at 400 °C": {"r²SCAN": -6.9, "PBEsol": -9.2, "RPBE": -6.7}}, "0.2 at.% more Y": {"effective formation energy, eV": {"r²SCAN": 4.16, "PBEsol": 4.56, "RPBE": 3.85}, "log10 of its share of the sites at 400 °C": {"r²SCAN": -27.5, "PBEsol": -30.5, "RPBE": -25.1}}, "r²SCAN relaxation volume": -2.9, "in r²SCAN": {"parts": [{"part": "Y vacancy", "neighbours": {"Si": "4 at 2.94, 1 at 3.09, 2 at 3.14", "Y": "2 at 3.46, 4 at 3.65"}, "neighbours in the perfect cell": {"Si": "4 at 2.96, 1 at 3.00, 2 at 3.13", "Y": "2 at 3.53, 4 at 3.69"}, "neighbours' mean Bader charges": {"Si": -1.32, "Y": 1.55}}]}, "structure": {"elements, in order": "Si48Y47", "positions": [[-10.7126, -9.8537, 10.5621], [-10.7125, -11.3701, 8.6368], [-6.4394, -9.7612, 6.7309], [-6.4275, -11.3539, 4.8008], [-6.4411, -9.7532, 10.562], [-6.436, -11.348, 8.6465], [-4.2845, -4.4847, 6.7153], [-4.288, -6.0788, 4.7956], [-4.2705, -4.4889, 10.562], [-4.2785, -6.081, 8.6355], [-4.2975, -15.047, 6.7292], [-4.288, -16.6413, 4.8064], [-4.3125, -15.0551, 10.5617], [-4.2678, -16.6039, 8.6577], [-2.1429, -9.7534, 2.8645], [-2.1426, -11.37, 0.9651], [-2.1427, -9.7756, 6.7245], [-2.1426, -11.3719, 4.81], [-2.1424, -9.7809, 10.5619], [-2.1425, -11.3729, 8.6447], [0.0126, -4.4842, 2.8728], [-0.0165, -6.0411, 0.9441], [-8.5706, -15.047, 6.7155], [0.0035, -6.0789, 4.7957], [-8.5842, -15.0514, 10.5621], [-8.5765, -16.6433, 8.6355], [-6.4159, -9.7612, 2.8706], [-6.4191, -11.3482, 0.9553], [-0.0005, -15.0471, 2.8866], [-0.0065, -16.6433, 0.9663], [-8.5574, -4.4845, 6.7291], [0.0033, -16.6414, 4.8062], [-8.5424, -4.493, 10.562], [-8.5864, -6.0413, 8.6576], [2.1307, -9.7611, 2.871], [2.134, -11.3478, 0.9554], [2.1542, -9.7614, 6.731], [2.1426, -11.354, 4.8008], [-14.9842, -9.7532, 10.5619], [-6.419, -0.7856, 8.6465], [-4.2843, -15.0469, 2.8867], [-4.2784, -16.6431, 0.9665], [-4.2973, -4.4844, 2.8727], [-4.2682, -6.041, 0.9443], [-2.1425, -20.3378, 2.8772], [6.4275, -11.3727, 0.957], [-10.7125, -9.7537, 6.737], [-10.7125, -11.372, 4.7915], [-10.7125, -14.3684, 8.6301], [-6.4297, -6.7633, 6.7318], [-6.4276, -14.3565, 4.801], [-6.39, -6.7545, 10.5621], [-6.4432, -14.3537, 8.6454], [-4.2833, -1.4789, 6.7181], [-4.2856, -9.0798, 4.8048], [-12.8517, -12.0534, 10.562], [-4.2828, -9.0833, 8.6452], [-4.2889, -12.0493, 6.7288], [-4.2854, -19.6423, 4.797], [-4.2894, -12.0609, 10.562], [-12.8305, -9.0534, 8.6596], [-2.1422, -6.756, 2.8879], [-2.1424, -14.3684, 0.9719], [-2.1425, -6.7689, 6.7152], [-2.1423, -14.3564, 4.7958], [-10.7125, -17.3344, 10.5621], [-2.1425, -14.4284, 8.6784], [-8.5661, -12.0492, 2.8731], [-0.0245, -9.0528, 0.942], [-8.5716, -12.041, 6.7181], [0.0003, -9.0798, 4.8049], [-8.5733, -12.0535, 10.5621], [-0.0024, -9.0831, 8.6452], [-6.4251, -6.7632, 2.8698], [2.1582, -3.7915, 0.9563], [-0.0015, -12.0409, 2.8836], [-0.0023, -19.6455, 0.9564], [0.0039, -12.0493, 6.7288], [-8.5695, -9.0799, 4.7969], [-8.5658, -1.4986, 10.5619], [-8.5945, -9.0531, 8.6598], [2.1403, -6.7632, 2.8703], [2.1268, -14.3537, 0.9564], [-6.425, -17.3256, 6.732], [-6.4276, -3.7942, 4.8008], [-6.4647, -17.3167, 10.5621], [-6.4118, -3.7915, 8.6454], [-4.2836, -12.0411, 2.8837], [4.2874, -9.0832, 0.9565], [4.2812, -12.0492, 2.873], [-4.2607, -9.0529, 0.9419], [-2.1424, -17.3312, 2.8866], [-2.1424, -3.866, 0.923], [-2.1423, -17.3187, 6.7141], [-2.1424, -3.7941, 4.8061]]}}, {"defect": "Si on Y's site", "stoichiometric": {"effective formation energy, eV": {"r²SCAN": 2.72, "PBEsol": 2.51, "RPBE": 2.49}, "log10 of its share of the sites at 400 °C": {"r²SCAN": -18.8, "PBEsol": -17.6, "RPBE": -17.1}}, "0.2 at.% more Si": {"effective formation energy, eV": {"r²SCAN": -0.01, "PBEsol": -0.01, "RPBE": -0.02}, "log10 of its share of the sites at 400 °C": {"r²SCAN": -2.8, "PBEsol": -3.0, "RPBE": -2.9}}, "0.2 at.% more Y": {"effective formation energy, eV": {"r²SCAN": 6.88, "PBEsol": 7.1, "RPBE": 6.33}, "log10 of its share of the sites at 400 °C": {"r²SCAN": -43.9, "PBEsol": -45.5, "RPBE": -39.8}}, "r²SCAN relaxation volume": -1.4, "in r²SCAN": {"parts": [{"part": "Si on Y's site", "neighbours": {"Si": "1 at 2.32, 4 at 3.33", "Y": "4 at 3.09"}, "Bader charge": -0.69, "Bader volume": 26.8}], "other atoms far off any site, with that distance": [["Si", 0.96]]}, "structure": {"elements, in order": "Si49Y47", "positions": [[-10.7128, -10.0434, 10.5624], [-10.7127, -11.4407, 8.5965], [-6.4466, -9.751, 6.7368], [-6.4278, -11.3355, 4.8013], [-6.4535, -9.7581, 10.5618], [-6.4421, -11.349, 8.6439], [-4.2838, -4.4845, 6.711], [-4.2842, -6.0778, 4.7877], [-4.2735, -4.5095, 10.5617], [-4.2871, -6.0882, 8.6366], [-4.3016, -15.0343, 6.7264], [-4.2843, -16.6404, 4.8144], [-4.3069, -15.035, 10.5615], [-4.2663, -16.5689, 8.651], [-2.1427, -9.7928, 2.8847], [-2.1427, -11.4409, 1.0054], [-2.1427, -9.7683, 6.7276], [-2.1427, -11.3645, 4.814], [-2.1426, -9.7818, 10.5616], [-2.1426, -11.3712, 8.6447], [0.0166, -4.4723, 2.8758], [-0.0176, -6.0058, 0.9508], [-8.571, -15.0468, 6.7113], [-0.0006, -6.0778, 4.7881], [-8.5815, -15.0718, 10.5617], [-8.5679, -16.6507, 8.6367], [-6.4088, -9.7514, 2.8652], [-6.4136, -11.3488, 0.9577], [-0.0008, -15.0468, 2.8906], [0.0021, -16.6505, 0.9649], [-8.5531, -4.4719, 6.726], [-0.0005, -16.6404, 4.814], [-8.5476, -4.4734, 10.5615], [-8.5881, -6.0062, 8.6504], [2.1235, -9.7512, 2.865], [2.1282, -11.3487, 0.9576], [2.1613, -9.7512, 6.7367], [2.1425, -11.3355, 4.8009], [-14.9722, -9.7585, 10.5619], [-6.4134, -0.7868, 8.6438], [-4.284, -15.0469, 2.8909], [-4.287, -16.6504, 0.965], [-4.3012, -4.4724, 2.8753], [-4.2668, -6.006, 0.9502], [-2.1427, -20.331, 2.874], [6.4274, -11.3706, 0.9566], [-10.7127, -9.7925, 6.7178], [-10.7127, -11.3651, 4.7877], [-10.7138, -7.72, 10.5632], [-10.7125, -14.3926, 8.6306], [-6.4446, -6.7608, 6.748], [-6.4274, -14.3497, 4.8014], [-6.4151, -6.7635, 10.5617], [-6.4523, -14.3488, 8.6445], [-4.291, -1.4867, 6.7042], [-4.2854, -9.0704, 4.8094], [-12.8646, -12.0902, 10.5617], [-4.2879, -9.0822, 8.6478], [-4.296, -12.0403, 6.7277], [-4.2851, -19.6331, 4.7928], [-4.2975, -12.0526, 10.5615], [-12.782, -9.0502, 8.6969], [-2.1423, -6.7629, 2.8281], [-2.1425, -14.3928, 0.9706], [-2.1425, -6.7678, 6.7147], [-2.1424, -14.3598, 4.8119], [-10.7125, -17.3424, 10.5615], [-2.1422, -14.3987, 8.6703], [-8.5595, -12.0404, 2.8744], [-0.0737, -9.0499, 0.9049], [-8.5644, -12.0489, 6.7044], [0.0001, -9.0704, 4.8094], [-8.5609, -12.0901, 10.5617], [0.0026, -9.0823, 8.6477], [-6.4103, -6.761, 2.8539], [2.1675, -3.7865, 0.957], [0.0057, -12.0488, 2.8977], [0.0024, -19.6447, 0.9537], [0.0107, -12.0403, 6.7274], [-8.5702, -9.0707, 4.7928], [-8.5579, -1.4907, 10.5615], [-8.6436, -9.05, 8.6972], [2.1255, -6.7608, 2.8543], [2.1177, -14.3488, 0.9566], [-6.4101, -17.3233, 6.7485], [-6.4273, -3.7874, 4.8009], [-6.4396, -17.3258, 10.5616], [-6.4025, -3.7864, 8.6441], [-4.2911, -12.0489, 2.8979], [4.2823, -9.0823, 0.9536], [4.2742, -12.0405, 2.8741], [-4.212, -9.05, 0.9051], [-2.1425, -17.3302, 2.8879], [-2.1422, -3.8359, 0.9306], [-2.1423, -17.3256, 6.7729], [-2.1424, -3.7972, 4.7908]]}}, {"defect": "Si on Y's site", "stoichiometric": {"effective formation energy, eV": {"r²SCAN": 2.81, "PBEsol": 2.53, "RPBE": 2.55}, "log10 of its share of the sites at 400 °C": {"r²SCAN": -19.4, "PBEsol": -17.7, "RPBE": -17.4}}, "0.2 at.% more Si": {"effective formation energy, eV": {"r²SCAN": 0.07, "PBEsol": 0.01, "RPBE": 0.04}, "log10 of its share of the sites at 400 °C": {"r²SCAN": -3.4, "PBEsol": -3.0, "RPBE": -3.2}}, "0.2 at.% more Y": {"effective formation energy, eV": {"r²SCAN": 6.97, "PBEsol": 7.12, "RPBE": 6.39}, "log10 of its share of the sites at 400 °C": {"r²SCAN": -44.5, "PBEsol": -45.6, "RPBE": -40.2}}, "r²SCAN relaxation volume": -1.6, "in r²SCAN": {"parts": [{"part": "Si on Y's site", "neighbours": {"Si": "2 at 2.49, 1 at 2.57"}, "Bader charge": -0.4, "Bader volume": 24.2}], "other atoms far off any site, with that distance": [["Si", 0.88]]}}, {"defect": "Y on Si's site", "stoichiometric": {"effective formation energy, eV": {"r²SCAN": 4.74, "PBEsol": 4.7, "RPBE": 4.47}, "log10 of its share of the sites at 400 °C": {"r²SCAN": -33.7, "PBEsol": -33.0, "RPBE": -31.6}}, "0.2 at.% more Si": {"effective formation energy, eV": {"r²SCAN": 7.48, "PBEsol": 7.22, "RPBE": 6.98}, "log10 of its share of the sites at 400 °C": {"r²SCAN": -49.7, "PBEsol": -47.6, "RPBE": -45.8}}, "0.2 at.% more Y": {"effective formation energy, eV": {"r²SCAN": 0.59, "PBEsol": 0.11, "RPBE": 0.62}, "log10 of its share of the sites at 400 °C": {"r²SCAN": -8.6, "PBEsol": -5.1, "RPBE": -8.9}}, "r²SCAN relaxation volume": 19.4, "in r²SCAN": {"parts": [{"part": "Y on Si's site", "neighbours": {"Si": "2 at 2.78", "Y": "1 at 3.01, 4 at 3.08, 2 at 3.33"}, "Bader charge": 0.01, "Bader volume": 26.8}]}, "structure": {"elements, in order": "Si47Y49", "positions": [[-10.7125, -11.4327, 8.5505], [-6.3955, -9.7746, 6.6887], [-6.4274, -11.3859, 4.8008], [-6.4444, -9.7682, 10.562], [-6.4225, -11.355, 8.629], [-4.2773, -4.5032, 6.7035], [-4.2772, -6.0897, 4.7812], [-4.2735, -4.4828, 10.5619], [-4.2804, -6.0808, 8.6408], [-4.2982, -15.0382, 6.726], [-4.277, -16.6522, 4.8206], [-4.3212, -15.0081, 10.5621], [-4.3084, -16.5937, 8.6296], [-2.1426, -9.7982, 2.8655], [-2.1425, -11.4302, 1.0502], [-2.1425, -9.7699, 6.7319], [-2.1425, -11.3715, 4.8501], [-2.1425, -9.7688, 10.5621], [-2.1425, -11.346, 8.6582], [0.0133, -4.4758, 2.8758], [0.0234, -6.0315, 0.9722], [-8.5777, -15.0655, 6.7035], [-0.0078, -6.0898, 4.7812], [-8.5816, -15.0452, 10.5619], [-8.5746, -16.6431, 8.6408], [-6.4591, -9.7745, 2.913], [-6.4322, -11.3548, 0.9727], [-0.0079, -15.0654, 2.8982], [-0.0046, -16.6431, 0.961], [-8.5569, -4.4758, 6.726], [-0.008, -16.6521, 4.8206], [-8.5338, -4.4457, 10.5621], [-8.5466, -6.0313, 8.6296], [2.174, -9.7745, 2.913], [2.1471, -11.3548, 0.9726], [2.1104, -9.7746, 6.6886], [2.1423, -11.3859, 4.8008], [-14.9806, -9.7682, 10.5619], [-6.4325, -0.7927, 8.629], [-4.2771, -15.0655, 2.8982], [-4.2804, -16.6431, 0.961], [-4.2983, -4.4758, 2.8758], [-4.3084, -6.0315, 0.9722], [-2.1425, -20.3322, 2.8699], [6.4275, -11.3461, 0.9437], [-10.7125, -9.7989, 6.7376], [-10.7125, -11.371, 4.7521], [-10.7125, -6.5102, 10.562], [-10.7125, -14.3796, 8.6281], [-6.4147, -6.7643, 6.7205], [-6.4274, -14.3689, 4.8009], [-6.4325, -6.7622, 10.562], [-6.454, -14.343, 8.636], [-4.2854, -1.5065, 6.679], [-4.2707, -9.0869, 4.7901], [-12.8712, -12.0485, 10.5617], [-4.2893, -9.0782, 8.6426], [-4.2812, -12.0464, 6.7267], [-4.2708, -19.6494, 4.8117], [-4.2935, -12.0383, 10.5621], [-12.9687, -9.0469, 8.5155], [-2.1425, -6.7905, 2.8029], [-2.1425, -14.379, 0.9734], [-2.1425, -6.7761, 6.7179], [-2.1425, -14.3827, 4.8422], [-10.7125, -17.333, 10.562], [-2.1425, -14.3321, 8.6328], [-8.5737, -12.0462, 2.875], [0.1124, -9.047, 1.0856], [-8.5696, -12.0688, 6.6791], [-0.0144, -9.0869, 4.7901], [-8.5539, -12.0484, 10.5617], [0.0043, -9.0782, 8.6426], [-6.4404, -6.7643, 2.8811], [2.1691, -3.7805, 0.9658], [-0.0002, -12.0687, 2.9226], [0.0045, -19.6406, 0.9593], [-0.0038, -12.0464, 6.7267], [-8.5843, -9.0871, 4.8117], [-8.5616, -1.4759, 10.5621], [-8.4565, -9.0469, 8.5156], [2.1553, -6.7644, 2.8811], [2.1158, -14.3429, 0.9658], [-6.4403, -17.3267, 6.7205], [-6.4276, -3.8065, 4.8009], [-6.4226, -17.3246, 10.562], [-6.4011, -3.7807, 8.636], [-4.2848, -12.0687, 2.9226], [4.2805, -9.0782, 0.9593], [4.2887, -12.0462, 2.8751], [-4.3975, -9.047, 1.0857], [-2.1425, -17.3385, 2.8839], [-2.1425, -3.7697, 0.9691], [-2.1425, -17.3532, 6.7993], [-2.1425, -3.8202, 4.7597], [-10.7127, -9.5172, 10.5593]]}}, {"defect": "Si interstitial", "stoichiometric": {"effective formation energy, eV": {"r²SCAN": 3.18, "PBEsol": 2.87, "RPBE": 2.93}, "log10 of its share of the sites at 400 °C": {"r²SCAN": -22.3, "PBEsol": -20.1, "RPBE": -20.4}}, "0.2 at.% more Si": {"effective formation energy, eV": {"r²SCAN": 1.81, "PBEsol": 1.6, "RPBE": 1.68}, "log10 of its share of the sites at 400 °C": {"r²SCAN": -14.3, "PBEsol": -12.8, "RPBE": -13.3}}, "0.2 at.% more Y": {"effective formation energy, eV": {"r²SCAN": 5.26, "PBEsol": 5.16, "RPBE": 4.86}, "log10 of its share of the sites at 400 °C": {"r²SCAN": -34.8, "PBEsol": -34.1, "RPBE": -31.8}}, "r²SCAN relaxation volume": 20.1, "in r²SCAN": {"parts": [{"part": "Si interstitial", "neighbours": {"Si": "2 at 2.37, 1 at 2.88", "Y": "2 at 2.56, 2 at 2.64"}, "Bader charge": -1.13, "Bader volume": 19.4}]}, "structure": {"elements, in order": "Si49Y48", "positions": [[-10.642, -9.792, 10.5078], [-10.7011, -11.3742, 8.6249], [-6.4275, -9.7826, 6.7021], [-6.4275, -11.4269, 4.8373], [-6.4275, -9.765, 10.5572], [-6.4275, -11.3494, 8.6401], [-4.2843, -4.4875, 6.7168], [-4.2624, -6.0724, 4.8067], [-4.2918, -4.477, 10.5594], [-4.2925, -6.0753, 8.636], [-4.2844, -15.0499, 6.7255], [-4.2926, -16.6376, 4.8064], [-4.2669, -15.0421, 10.5638], [-4.2624, -16.6349, 8.6356], [-2.0721, -9.7918, 2.9347], [-2.0888, -11.3907, 0.9602], [-2.1425, -9.7752, 6.7213], [-2.1312, -11.3741, 4.8176], [-2.213, -9.7919, 10.5079], [-2.1539, -11.3742, 8.625], [0.0068, -4.4769, 2.8828], [0.0121, -6.0694, 0.9601], [-8.5707, -15.0498, 6.7255], [0.0075, -6.0752, 4.8063], [-8.5882, -15.042, 10.5637], [-8.5927, -16.6349, 8.6356], [-6.4274, -9.7548, 2.9056], [-6.4274, -11.2932, 0.9603], [-0.0183, -15.042, 2.8786], [-0.044, -16.627, 0.9601], [-8.5707, -4.4875, 6.7169], [-0.0227, -16.6348, 4.8068], [-8.5632, -4.477, 10.5595], [-8.5625, -6.0753, 8.636], [2.1425, -9.7649, 2.8853], [2.1425, -11.3561, 0.9602], [2.1425, -9.7827, 6.7404], [2.1425, -11.3493, 4.8024], [-14.9974, -9.7545, 10.5372], [-6.4275, -0.8646, 8.6052], [-4.2918, -15.0392, 2.8829], [-4.2971, -16.6317, 0.9601], [-4.2668, -4.4797, 2.8786], [-4.2413, -6.0649, 0.9601], [-2.2129, -20.3541, 2.9347], [6.3738, -11.3906, 0.9602], [-10.7124, -9.7752, 6.7212], [-10.7238, -11.3741, 4.8175], [2.1426, 2.1537, 0.9603], [-10.6841, -6.7519, 10.5559], [-10.7227, -14.3607, 8.6349], [-6.4275, -6.7691, 6.7149], [-6.4275, -14.3683, 4.802], [-6.4275, -6.7599, 10.5625], [-6.4275, -14.361, 8.6441], [-4.2854, -1.4935, 6.7201], [-4.2712, -9.0823, 4.7947], [-12.8477, -12.0327, 10.5594], [-4.3051, -9.0778, 8.6168], [-4.2854, -12.0558, 6.7223], [-4.3051, -19.64, 4.8258], [-4.3041, -12.0538, 10.5512], [-12.8412, -9.0824, 8.648], [-2.1141, -6.7518, 2.8865], [-2.1605, -14.3412, 0.9601], [-2.1425, -6.7706, 6.7211], [-2.1528, -14.3606, 4.8075], [-10.7409, -17.3143, 10.5559], [-2.1323, -14.3607, 8.6349], [-8.5772, -12.0327, 2.8831], [0.0102, -9.0826, 0.9602], [-8.5696, -12.0558, 6.7223], [0.0201, -9.0777, 4.8258], [-8.5509, -12.0538, 10.5512], [-0.0137, -9.0824, 8.648], [-6.4276, -6.6743, 2.9468], [2.1425, -3.7786, 0.96], [0.019, -12.0537, 2.8913], [-0.322, -19.6721, 0.9601], [0.0004, -12.0558, 6.7202], [-8.5837, -9.0822, 4.7947], [-8.5772, -1.4703, 10.5594], [-8.5499, -9.0778, 8.6167], [2.1425, -6.7599, 2.8799], [2.1424, -14.365, 0.96], [-6.4275, -17.3315, 6.7275], [-6.4275, -3.7987, 4.7982], [-6.4277, -17.2368, 10.4956], [-6.4275, -3.8061, 8.6404], [-4.2777, -12.0327, 2.8832], [4.2748, -9.0826, 0.9602], [4.266, -12.0537, 2.8913], [-3.963, -9.11, 0.9601], [-2.1709, -17.3142, 2.8865], [-2.1245, -3.7789, 0.96], [-2.1425, -17.333, 6.7212], [-2.1323, -3.7982, 4.8074]]}}, {"defect": "Y interstitial", "stoichiometric": {"effective formation energy, eV": {"r²SCAN": 6.56, "PBEsol": 6.17, "RPBE": 6.42}, "log10 of its share of the sites at 400 °C": {"r²SCAN": -47.2, "PBEsol": -44.1, "RPBE": -46.2}}, "0.2 at.% more Si": {"effective formation energy, eV": {"r²SCAN": 7.93, "PBEsol": 7.43, "RPBE": 7.67}, "log10 of its share of the sites at 400 °C": {"r²SCAN": -55.2, "PBEsol": -51.5, "RPBE": -53.3}}, "0.2 at.% more Y": {"effective formation energy, eV": {"r²SCAN": 4.48, "PBEsol": 3.88, "RPBE": 4.5}, "log10 of its share of the sites at 400 °C": {"r²SCAN": -34.7, "PBEsol": -30.2, "RPBE": -34.8}}, "r²SCAN relaxation volume": 24.7, "in r²SCAN": {"parts": [{"part": "Y interstitial", "neighbours": {"Y": "2 at 2.63, 2 at 2.76", "Si": "4 at 2.79"}, "Bader charge": 0.65, "Bader volume": 17.3}]}, "structure": {"elements, in order": "Si48Y49", "positions": [[-10.7126, -11.2929, 8.594], [-6.4105, -9.7674, 6.7042], [-6.4276, -11.3698, 4.8009], [-6.3685, -9.6942, 10.562], [-6.3735, -11.3335, 8.6057], [-4.3373, -4.5402, 6.6365], [-4.2985, -6.1182, 4.7534], [-4.2771, -4.494, 10.562], [-4.277, -6.0956, 8.6023], [-4.2949, -15.0554, 6.7344], [-4.2986, -16.6806, 4.8485], [-4.2969, -15.0292, 10.562], [-4.2984, -16.6261, 8.6568], [-2.1426, -9.7331, 2.8981], [-2.1426, -11.2926, 1.0079], [-2.1426, -9.8041, 6.6989], [-2.1426, -11.3804, 4.785], [-2.1426, -9.7262, 10.562], [-2.1426, -11.3555, 8.6432], [0.0098, -4.4931, 2.8674], [0.0134, -6.0638, 0.9449], [-8.5179, -15.1024, 6.6367], [0.0134, -6.1182, 4.7535], [-8.5778, -15.0559, 10.5621], [-8.5783, -16.6576, 8.6025], [-6.4446, -9.7673, 2.8975], [-6.4817, -11.3336, 0.9959], [0.0523, -15.1024, 2.9653], [-0.0082, -16.6577, 0.9995], [-8.5601, -4.4931, 6.7344], [0.0135, -16.6806, 4.8484], [-8.5582, -4.4668, 10.562], [-8.5565, -6.0638, 8.6569], [2.1595, -9.7674, 2.8977], [2.1965, -11.3336, 0.9961], [2.1254, -9.7673, 6.7043], [2.1424, -11.3698, 4.801], [-15.0567, -9.694, 10.5619], [-6.4818, -0.7711, 8.6058], [-4.3375, -15.1026, 2.9654], [-4.277, -16.6581, 0.9996], [-4.2948, -4.4931, 2.8675], [-4.2984, -6.0638, 0.9449], [-2.1425, -20.3665, 2.9029], [6.4274, -11.3554, 0.9586], [-10.7126, -9.7332, 6.7039], [-10.7126, -11.3805, 4.8168], [-10.7124, -9.7796, 10.5622], [-10.7125, -6.7571, 10.562], [-10.7128, -14.4994, 8.2419], [-6.4246, -6.7839, 6.7267], [-6.4277, -14.3652, 4.801], [-6.3912, -6.7288, 10.562], [-6.4423, -14.3461, 8.6299], [-4.2985, -1.49, 6.728], [-4.2898, -9.0981, 4.7866], [-13.0887, -11.8697, 10.5618], [-4.2614, -9.0708, 8.6217], [-4.2726, -12.058, 6.7115], [-4.2898, -19.6605, 4.8152], [-4.2843, -12.0255, 10.562], [-12.8803, -9.0487, 8.6301], [-2.1425, -6.7658, 2.848], [-2.1427, -14.4999, 1.3603], [-2.1426, -6.8206, 6.6585], [-2.1425, -14.3907, 4.8304], [-10.7125, -17.2517, 10.562], [-2.1425, -14.3548, 8.6466], [-8.5825, -12.058, 2.8903], [0.0253, -9.0489, 0.9718], [-8.5567, -12.0523, 6.7281], [0.0046, -9.0981, 4.7867], [-8.3362, -11.8696, 10.562], [-0.0237, -9.0706, 8.6217], [-6.4305, -6.7838, 2.8751], [2.1574, -3.7837, 0.9718], [0.0133, -12.0522, 2.8739], [-0.0237, -19.633, 0.9801], [-0.0125, -12.058, 6.7114], [-8.5654, -9.0982, 4.8152], [-8.5709, -1.4632, 10.562], [-8.5447, -9.0488, 8.63], [2.1454, -6.7839, 2.8752], [2.1277, -14.3461, 0.9719], [-6.4306, -17.3461, 6.7268], [-6.4276, -3.8029, 4.8009], [-6.4638, -17.2912, 10.562], [-6.4126, -3.7837, 8.63], [-4.2985, -12.0523, 2.8739], [4.3086, -9.0708, 0.9801], [4.2974, -12.058, 2.8904], [-4.3103, -9.0489, 0.9718], [-2.1425, -17.3831, 2.9436], [-2.1425, -3.7925, 0.9552], [-2.1425, -17.3281, 6.7538], [-2.1425, -3.8284, 4.7714], [-10.7127, -13.2666, 10.5623]]}}], "doubts": ["Some of these results are doubtful; see the notes after them."], "notes_on_the_results": {"doubts": ["The search found other magnetic states, lower by up to 0.04 eV in r²SCAN. Their energies are used, but their structures weren't relaxed again. r²SCAN tends to overstate metals' magnetism."]}, "run_times": ["r²SCAN relaxation of the crystal, and its stresses in each functional, in our DFT code (4 atoms): 77 s on 16 vCPUs (AMD EPYC).", "r²SCAN relaxation in our DFT code, 8 runs (95 to 97 atoms): 11 to 83 s each on 16 vCPUs (AMD EPYC, Intel Xeon).", "r²SCAN single point, with a search for lower electronic states, in our DFT code (96 atoms): 1,025 s on 16 vCPUs (AMD EPYC).", "PBEsol single point, with a search for lower electronic states, in our DFT code (96 atoms): 117 s on 16 vCPUs (AMD EPYC).", "RPBE single point, with a search for lower electronic states, in our DFT code (96 atoms): 107 s on 16 vCPUs (AMD EPYC).", "r²SCAN vibrations in our DFT code, 8 runs (95 to 97 atoms): 10 to 139 s each on one H200.", "search for forms on a learned potential, 6 runs (95 to 97 atoms): 42 to 154 s each on 16 vCPUs (AMD EPYC).", "r²SCAN single points on proposed structures in our DFT code, 6 runs (95 to 97 atoms): 29 to 136 s each on 16 vCPUs (AMD EPYC).", "r²SCAN single point, with a search for lower electronic states, in our DFT code, 7 runs (95 to 97 atoms): 22 to 45 s each on one H200.", "PBEsol single point, with a search for lower electronic states, in our DFT code, 7 runs (95 to 97 atoms): 11 to 16 s each on one H200.", "RPBE single point, with a search for lower electronic states, in our DFT code, 7 runs (95 to 97 atoms): 12 to 28 s each on one H200.", "r²SCAN relaxation in our DFT code, 3 runs (97 atoms): 9 to 11 s each on one H200."]}